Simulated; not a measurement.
{"subject": "Segregation of Si to the Σ3 (111)[1-10] symmetric tilt boundary of Mo (bcc)", "series": ["Guests at the Σ3 (111)[1-10] symmetric tilt boundary of Mo (bcc), in which the guest changes", "Si at the grain boundaries of Mo (bcc), in which the boundary changes", "Si at the Σ3 (111)[1-10] symmetric tilt boundary of bcc metals, in which the host changes"], "method": "Plane-wave PAW r²SCAN, at a cutoff of 450 eV, with no spin–orbit coupling, zero-point energy or entropy. The periodic cell has 120 sites and one guest for every 0.69 nm² of the boundary, 8.9 Å from its images. Its size is fixed, and its second boundary, whose atoms are held, is 13.9 Å away. The learned potential PET-MAD proposed forms at the boundary from 66 starts. r²SCAN relaxed 7 of those forms, mostly the likeliest to be lowest. The perfect crystal, in a cell of 128 sites, was searched likewise. The starts had the guest both on sites and in holes, and an atom that it replaces goes to the perfect crystal. The boundary has more symmetry than the whole cell, so some of the forms that were relaxed may be near copies. Only the lowest of any that match is listed. A guest beside a vacancy wasn't tried, and a large one may lie lower there. Relaxations ran to 0.015 eV/Å, looser than the program's default, on 6 k-points with a Gaussian smearing of 0.25 eV. Each energy is a single point on 30 k-points, at a smearing of 0.15 eV, with a search for lower electronic states, extrapolated to no smearing. In those the program solves a few k-points and interpolates to the rest, which isn't its default, and the search's trials take a coarser mesh. The other cells' meshes are about as dense. The other methods are such single points on r²SCAN's lowest structures, scaled to their own volume of Mo: PBEsol (300 eV, lengths × 0.9932) and RPBE (300 eV, lengths × 1.008). Neighbours are an element's atoms up to 1.25 times as far as its nearest. A segregation energy is a form's energy less that of the guest's lowest form in the perfect crystal, so a negative one means that the boundary binds it. Whether the guest would dissolve or precipitate isn't tested.", "known_errors": "In our tests on 14 cases in metals, twice the area moved the lowest segregation energy by 0.04 eV on average (6% of the mean size, and at most 0.20 eV), and the change in the work of separation by 0.05 eV on average (5% of the mean size, and at most 0.39 eV). Harder searches on other potentials found a form over 0.05 eV lower, in the bulk or at the boundary, in none of 40 random cases, and on the faces in 1 of 40.", "lab_check": "This sort missed its lab check, of segregation energies in metals. Differences between guests' enthalpies in one metal were off by 0.43 eV, or 139% of their measured size. The median of three of our higher-energy boundaries stood for a polycrystal. Ours is the lowest site's energy at 0 K, while a measurement is made hot, and averages over many sites.", "clean_boundary": {"method": "r²SCAN", "crystal": "bcc", "sigma": 3, "disorientation_deg": 60.0, "energy_J_m2": 2.026, "excess_volume_A": 0.26, "work_of_separation_J_m2": 4.41, "roomiest_hole_radius_A": 2.1, "roomiest_hole_radius_in_the_bulk_A": 1.76, "repeat_in_coincidence_cells": 1, "found_by": "A search of 2,861 trials on interatomic potentials, ranked by the learned PET-MAD, varied the grains' slide, the boundary's number of atoms and its repeat, at the crystal's composition. r²SCAN relaxed the lowest candidates, and this is the lowest of those that ended soundly, or the simplest that ties with it. Another form lies within 3% of its energy."}, "in_the_perfect_crystal": [{"form": "in place of Mo", "r²SCAN": {"site_without_the_guest": {"neighbours": "14 Mo at a mean 2.91 Å", "Voronoi_volume_A3": 15.6}, "guest_to_neighbours_A": {"Mo": [2.74, 2.74, 2.74, 2.74, 2.74, 2.74, 2.74, 2.74, 3.11, 3.11, 3.11, 3.11, 3.11, 3.11]}, "guest_Voronoi_volume_A3": 15.6, "largest_move_of_the_host_A": 0.04, "guest_Bader_charge_e": -0.56}}], "at_the_boundary": [{"form": "in place of Mo, 1.2 Å from the plane", "r²SCAN": {"site_without_the_guest": {"neighbours": "10 Mo at a mean 2.76 Å", "Voronoi_volume_A3": 15.4}, "guest_to_neighbours_A": {"Mo": [2.43, 2.48, 2.62, 2.62, 2.63, 2.77, 2.84, 2.9, 2.91, 2.94]}, "guest_Voronoi_volume_A3": 14.7, "largest_move_of_the_host_A": 0.17, "guest_Bader_charge_e": -0.66, "segregation_energy_eV": -0.96}}, {"form": "in place of Mo, 1.2 Å from the plane (the tightest site)", "r²SCAN": {"site_without_the_guest": {"neighbours": "10 Mo at a mean 2.77 Å", "Voronoi_volume_A3": 15.4}, "guest_to_neighbours_A": {"Mo": [2.43, 2.48, 2.62, 2.62, 2.63, 2.76, 2.89, 2.9, 2.92, 2.93]}, "guest_Voronoi_volume_A3": 14.7, "largest_move_of_the_host_A": 0.17, "guest_Bader_charge_e": -0.66, "segregation_energy_eV": -0.96}}, {"form": "interstitial, on the plane", "r²SCAN": {"nearest_site_of_the_clean_cell_A": 1.92, "guest_to_neighbours_A": {"Mo": [2.3, 2.3, 2.61, 2.61, 2.61, 2.79, 2.79, 2.83, 2.84]}, "guest_Voronoi_volume_A3": 13.4, "largest_move_of_the_host_A": 0.39, "guest_Bader_charge_e": -0.32, "segregation_energy_eV": -0.72}}, {"form": "near a site of Mo, whose atom it has pushed into a hole, 2.6 Å from the plane", "r²SCAN": {"site_without_the_guest": {"neighbours": "13 Mo at a mean 2.93 Å", "Voronoi_volume_A3": 17.0}, "guest_off_that_site_A": 0.71, "guest_to_neighbours_A": {"Mo": [2.29, 2.33, 2.54, 2.63, 2.64, 2.77, 2.79, 2.8, 2.81]}, "guest_Voronoi_volume_A3": 13.6, "largest_move_of_the_host_but_for_the_pushed_atom_A": 0.27, "guest_Bader_charge_e": -0.37, "segregation_energy_eV": -0.17}}, {"form": "in place of Mo, 1.9 Å from the plane", "r²SCAN": {"site_without_the_guest": {"neighbours": "13 Mo at a mean 2.94 Å", "Voronoi_volume_A3": 17.0}, "guest_to_neighbours_A": {"Mo": [2.66, 2.67, 2.67, 2.69, 2.69, 2.71, 2.73, 3.03, 3.08, 3.1, 3.11, 3.25]}, "guest_Voronoi_volume_A3": 16.6, "largest_move_of_the_host_A": 0.07, "guest_Bader_charge_e": -0.56, "segregation_energy_eV": -0.1}}, {"form": "in place of Mo, on the plane (the roomiest site)", "r²SCAN": {"site_without_the_guest": {"neighbours": "14 Mo at a mean 3.00 Å", "Voronoi_volume_A3": 18.1}, "guest_to_neighbours_A": {"Mo": [2.75, 2.76, 2.82, 2.82, 2.82, 2.84, 2.94, 2.96, 3.05, 3.08, 3.2, 3.23, 3.32, 3.33]}, "guest_Voronoi_volume_A3": 18.0, "largest_move_of_the_host_A": 0.05, "guest_Bader_charge_e": -0.51, "segregation_energy_eV": -0.09}}], "lowest_form": {"segregation_energy_eV": {"r²SCAN": -0.96, "PBEsol": -0.81, "RPBE": -0.86}, "agreement": "The methods agree on the sign. In r²SCAN, PBEsol and RPBE the boundary binds the guest. They span 0.15 eV, or 16% of the largest."}, "cohesion": {"method": "The cell is parted at the weakest cut that was found for the clean boundary (others may be as weak) by 13 Å of vacuum, with a dipole correction, and relaxed. The change in the work of separation is the guest's energy on the faces less that in its lowest form at the boundary (Rice and Wang's measure), so a positive one strengthens it and a negative one embrittles it. This is ideal brittle parting, with no plasticity, and it matters only as far as the guest gathers there. r²SCAN relaxed 4 of the potential's forms on the faces.", "lab_check": "This sort passed its lab check, of the sign of a guest's effect on cohesion in metals. Most of those measurements are loose, and the size of the change is unchecked.", "with_the_guest_in_its_lowest_form_on_or_just_under_either_face": {"form": "in place of Mo, in the outermost plane of a face", "r²SCAN": {"site_without_the_guest": {"neighbours": "7 Mo at a mean 2.76 Å"}, "guest_to_neighbours_A": {"Mo": [2.5, 2.66, 2.66, 2.66, 2.88, 2.88, 2.88]}, "largest_move_of_the_host_A": 0.15, "guest_Bader_charge_e": -0.57, "change_in_work_function_eV": 0.11, "segregation_energy_eV": -1.2}, "change_in_work_of_separation_eV_per_guest": {"r²SCAN": -0.23, "PBEsol": -0.29, "RPBE": -0.25}, "at_this_coverage": {"r²SCAN": {"J_m2": -0.05, "percent_of_the_clean_work": -1.2}}, "agreement": "The methods agree on the sign. In r²SCAN, PBEsol and RPBE it lowers the work of separation of the boundary. They span 0.06 eV, or 21% of the largest."}, "with_the_guest_left_where_that_cut_finds_it": {"form": "in place of Mo, 0.8 Å beneath the outermost plane of a face, though open to the vacuum", "r²SCAN": {"site_without_the_guest": {"neighbours": "10 Mo at a mean 2.79 Å"}, "guest_to_neighbours_A": {"Mo": [2.66, 2.66, 2.66, 2.67, 2.67, 2.67, 2.67, 3.04, 3.04, 3.05]}, "largest_move_of_the_host_A": 0.1, "guest_Bader_charge_e": -0.66, "change_in_work_function_eV": -0.08, "segregation_energy_eV": -0.68}, "change_in_work_of_separation_eV_per_guest": {"r²SCAN": 0.28, "PBEsol": 0.21, "RPBE": 0.2}, "at_this_coverage": {"r²SCAN": {"J_m2": 0.07, "percent_of_the_clean_work": 1.5}}, "agreement": "The methods agree on the sign. In r²SCAN, PBEsol and RPBE it raises the work of this parting, which isn't the easiest. They span 0.08 eV, or 29% of the largest."}}, "structure": {"about": "The lowest form at the boundary, relaxed in r²SCAN, in Å, from the guest outwards. The boundary is normal to z.", "cell": [[8.912, 0.0, 0.0], [4.456, 7.718, 0.0], [0.0, 0.0, 27.811]], "atoms": "Si 0.00 0.00 0.00; Mo -0.09 0.28 -2.41; Mo 0.01 0.02 2.48; Mo 0.01 -2.56 0.55; Mo -2.21 1.30 0.53; Mo 2.23 1.30 0.53; Mo 2.13 -1.10 -1.37; Mo -2.23 -1.11 -1.36; Mo -2.18 -1.25 1.44; Mo 2.20 -1.25 1.43; Mo 0.01 2.56 1.44; Mo -0.04 2.74 -1.37; Mo -0.09 -2.29 -3.29; Mo 0.01 -2.56 3.31; Mo -2.22 1.31 3.30; Mo 2.13 1.58 -3.25; Mo 2.25 1.31 3.30; Mo -2.31 1.57 -3.24; Mo -2.20 -3.86 -0.16; Mo 2.22 -3.86 -0.16; Mo 4.47 0.03 -0.17; Mo 2.12 -0.98 -4.20; Mo 2.14 -3.54 -2.57; Mo -2.31 -0.97 -4.20; Mo -2.22 -1.27 4.21; Mo 2.24 -1.27 4.21; Mo 0.01 2.60 4.21; Mo -2.33 -3.55 -2.57; Mo -2.23 -3.83 2.41; Mo -0.10 2.85 -4.19; Mo 4.35 0.28 -2.59; Mo 4.47 0.02 2.41; Mo -0.10 0.29 -5.12; Mo 0.01 0.02 5.14; Mo -4.45 -2.54 0.50; Mo 4.41 2.73 -1.35; Mo 4.47 2.58 1.49; Mo -4.55 -2.28 -3.27; Mo -4.44 -2.55 3.26; Mo -0.10 -2.27 -6.03; Mo 0.01 -2.55 6.04; Mo -2.22 1.31 6.04; Mo 2.24 1.31 6.04; Mo 2.13 1.58 -6.03; Mo 2.14 -3.57 -5.14; Mo -2.32 1.58 -6.03; Mo 4.47 2.59 4.20; Mo -2.33 -3.57 -5.14; Mo 4.36 2.87 -4.21; Mo 4.36 0.29 -5.14; Mo -2.22 -3.83 5.12; Mo -4.44 0.02 5.12; Mo 2.13 -0.99 -6.93; Mo -2.32 -0.99 -6.93; Mo -2.21 -1.27 6.95; Mo 2.24 -1.27 6.95; Mo 0.01 2.59 6.95; Mo -0.10 2.87 -6.93; Mo -0.10 0.29 -7.85; Mo 0.01 0.02 7.87; Mo -4.55 -2.28 -6.02; Mo -4.44 -2.55 6.03; Mo -6.66 -3.83 2.41; Mo 4.47 2.59 6.95; Mo 4.36 2.87 -6.93; Mo 2.13 -3.56 -7.85; Mo -2.33 -3.56 -7.85; Mo 4.36 0.30 -7.85; Mo -2.21 -3.84 7.86; Mo -4.44 0.02 7.86; Mo -0.10 -2.28 -8.76; Mo 0.01 -2.54 8.75; Mo -2.22 1.32 8.75; Mo 2.24 1.32 8.75; Mo 2.13 1.58 -8.76; Mo -2.33 1.58 -8.76; Mo -6.67 -3.84 5.12; Mo 2.13 -0.99 -9.69; Mo -2.33 -0.99 -9.69; Mo -2.22 -1.27 9.69; Mo 2.24 -1.27 9.69; Mo 0.01 2.60 9.69; Mo -0.10 2.86 -9.68; Mo -4.55 -2.28 -8.76; Mo -4.45 -2.54 8.75; Mo -0.10 0.30 -10.59; Mo 0.01 0.03 10.63; Mo 4.47 2.59 9.69; Mo 4.36 2.87 -9.68; Mo -6.67 -3.84 7.86; Mo 2.13 -3.56 -10.59; Mo -2.33 -3.56 -10.59; Mo 4.36 0.30 -10.59; Mo -2.22 -3.83 10.63; Mo 2.24 -3.83 10.63; Mo 4.46 0.03 10.63; Mo 0.01 -2.55 11.33; Mo -2.22 1.31 11.33; Mo 2.24 1.31 11.33; Mo -0.10 -2.29 -11.48; Mo 2.13 1.57 -11.48; Mo -2.32 1.57 -11.48; Mo -4.44 -2.55 11.33; Mo -4.55 -2.28 -11.48; Mo 2.13 -0.99 -12.41; Mo -2.33 -0.99 -12.41; Mo -0.10 2.87 -12.41; Mo 2.19 -1.13 12.54; Mo -2.27 -1.13 12.54; Mo -0.04 2.73 12.54; Mo -0.10 0.28 -13.36; Mo 4.36 2.87 -12.41; Mo 4.41 2.73 12.54; Mo -0.10 -2.28 13.75; Mo 2.13 -3.58 -13.36; Mo 2.13 1.58 13.75; Mo -2.32 -3.58 -13.36; Mo -2.33 1.58 13.75; Mo 4.36 0.28 -13.36; Mo -4.55 -2.28 13.75"}, "run_times": ["relaxations with the learned potential PET-MAD, which propose the guest's sites, 3 runs (120 to 128 atoms): 60 to 106 s each on 16 vCPUs (AMD EPYC, Intel Xeon).", "r²SCAN relaxation, 13 runs (120 to 129 atoms): 150 to 360 s each on 8 vCPUs (AMD EPYC).", "r²SCAN single point, with a search for lower electronic states, in the DFT code, 2 runs (121 to 128 atoms): 340 to 879 s each on 16 vCPUs (AMD EPYC).", "r²SCAN single point, with a search for lower electronic states, in the DFT code, 12 runs (120 to 128 atoms): 38 to 71 s each on one H200.", "PBEsol stresses of the perfect crystal, for its lattice, in the DFT code (1 atoms): 5 s on 16 vCPUs (AMD EPYC).", "PBEsol single point, with a search for lower electronic states, in the DFT code, 6 runs (120 to 128 atoms): 21 to 30 s each on one H200.", "PBEsol single point, with a search for lower electronic states, in the DFT code (128 atoms): 144 s on 16 vCPUs (AMD EPYC).", "RPBE stresses of the perfect crystal, for its lattice, in the DFT code (1 atoms): 4 s on 16 vCPUs (AMD EPYC).", "RPBE single point, with a search for lower electronic states, in the DFT code, 4 runs (120 to 128 atoms): 19 to 35 s each on one H200.", "RPBE single point, with a search for lower electronic states, in the DFT code (128 atoms): 100 s on 16 vCPUs (AMD EPYC).", "r²SCAN relaxation, in which at least one calculation stopped for want of memory, 6 runs: 468 to 653 s each on 8 vCPUs (AMD EPYC).", "r²SCAN relaxation, 6 runs (120 to 121 atoms): 17 to 21 s each on one H200.", "RPBE single point, with a search for lower electronic states, in the DFT code, 2 runs (120 atoms): 25 to 30 s each on one H100."]}